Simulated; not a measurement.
{"formula": "RaSr2S3", "space_group": "P-3m1", "property": "orbital make-up of the electronic states", "method": {"name": "r²SCAN+rVV10, with Löwdin's projections of the states", "program": "our DFT code", "known_error": "In our tests on 61 crystals, our DFT code and VASP agreed within 0.05 eV on a centre and 1 point on a share nine times in ten, but another choice of orbitals often changes a share by 10 to 60% of itself, and typically moves a centre by 0.1 eV, or by 0.3 for an early metal's d and 0.7 for a metal's p."}, "notes": ["Our DFT code projects the states on free atoms' orbitals, made orthogonal by Löwdin's method, and our own script averages over energy, so counts and shares are approximate.", "A shell's centre is the mean energy of the middle 80% of its filled states, over all its element's atoms, and its marks are the means around their 10% and 90% points. Its count includes its share of the bonds, so a formally empty shell has one too.", "Energies are from the valence-band top, and states are counted down to −17 eV. A shell may have gaps between its marks, so its centre is a mean and needn't be a level. Weight in a distant band can pull a mark far out, and the centre too.", "The shares of the highest filled and the lowest empty state are means over any states that are degenerate with them. Those within 0.3 eV can differ, since a flatter band nearby can outweigh that state.", "The rest of the states lies in shells that aren't named, such as most elements' outer s, or in no orbital, as between the atoms. Most metals' empty p shells aren't projected on, so their neighbours' counts and shares take in part of that weight.", "The empty d shells of Ra and Sr are projected on for the shares, and not for the counts.", "The d shells of Ra and Sr are wide enough to take in part of the neighbours' states, so their weight in the filled states can be too high.", "The values leave out spin–orbit coupling.", "The remaining notes are on the crystal's structure and ground state.", "Nearly all the compounds of Ra from which the hull is built are copies of like elements' compounds, so a missing competing phase is likelier than usual.", "The gap in r²SCAN+rVV10 is typically 20 to 30% too narrow, by our tests."], "values": {"filled_shells": {"S 3p": {"electrons_per_atom": 5.5, "centre_eV": -0.95, "lower_mark_eV": -1.8, "upper_mark_eV": -0.4}}, "shares_within_0.3_eV_of_the_valence_band_top_percent": {"S 3p": 91, "Sr 4d": 3, "Ra 6d": 3, "the rest": 3}, "shares_within_0.3_eV_of_the_conduction_band_bottom_percent": {"Ra 6d": 51, "Sr 4d": 44, "S 3p": 3, "the rest": 3}, "shares_of_the_highest_filled_state_percent": {"S 3p": 97, "the rest": 3}, "shares_of_the_lowest_empty_state_percent": {"Ra 6d": 50, "Sr 4d": 47, "S 3p": 1, "the rest": 2}}, "structure": {"cell": {"a": 4.375, "c": 10.809}, "sites": [["Ra", "1a", 0, 0, 0], ["Sr", "2d", "1/3", "2/3", 0.343], ["S", "1b", 0, 0, 0.5], ["S", "2d", "1/3", "2/3", 0.8136]], "relaxed_in": "r²SCAN+rVV10", "starting_structure": "a guess, made by putting other elements into another crystal's structure, with its cell estimated from like compounds, by learned potentials and a fit to DFT's volumes"}, "ground_state": {"method": "r²SCAN+rVV10", "program": "our DFT code", "energy_above_hull_meV_per_atom": 25, "magnetic_order": "none"}, "run_times": {"this_property": ["Our DFT code, r²SCAN+rVV10 single point with density of states, 2 runs (6 atoms, 147 k-points, 1,125-point k-mesh for the density of states): 12 to 13 s each on 16 vCPUs (Intel Xeon).", "Of these, the runs added for the analysis of the shells (methods run: r²SCAN+rVV10) used 3.2 vCPU-minutes.", "Of these, the runs added for the analysis of the band edges (methods run: r²SCAN+rVV10) used 3.5 vCPU-minutes.", "A calculation may also rest on runs that weren't added for it."]}}